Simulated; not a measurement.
{"material": "P-6m2 NbN(10-10) on P2₁/c Ag₂SiS₃(001)", "family": "metals on semiconductors and insulators", "design": {"substrate": "Ag2SiS3", "film": "NbN P-6m2", "fit": 1}, "method": "One abrupt interface between two stoichiometric slabs in vacuum, at 0 K, with the film strained to the substrate. Indices are on the axes of each space group's standard setting. Each crystal was relaxed beforehand in r²SCAN+rVV10 in VASP. The learned potential PET-MAD ranked its faces and endings, and with D3 chose the arrangement, and but for magnetic metals and some other magnets set the film's thinning and inner displacements and each slab's far face, which DFT holds as they are. r²SCAN+rVV10 in our DFT code (PAW, 480 eV, dipole correction) relaxed up to 6 Å on each side of the interface, and the same atoms of each slab alone, for up to three pairs of endings. The values are those of the pair with the highest work of separation less the cost of its two cuts, which is the potential's less what the bare slabs gain in DFT. Band edges are those of the unstrained bulk crystals in HSE06, plus any spin–orbit shift from r²SCAN in VASP, lined up by the atoms' potentials in each slab's middle, and followed to the interface along any field there.", "check_against_measurements": {"summary": "The barriers were compared with published measurements on 249 pairs, whatever face was measured and with a pair's two barriers related by its measured gap, and were 0.45 eV off for electrons and 0.53 for holes (root mean square), with the largest misses on wide gaps. Their differences between two substrates under one metal beat predicting none, though for electrons only narrowly without the gaps of over 5 eV, but those between two metals on one substrate didn't: they were 0.44 eV off against 0.38, though 70% of those measured at 0.2 eV or more had the right sign. The works were compared with those of 62 pairs, mostly from liquid drops on ceramics or glass and then raised by 28% (the median by which the solid metals' calculated surface energies exceed their liquids' measured surface tensions), and were 0.76 J/m² too high on average, most of all on nitrides, SiC and diamond, and their differences were worse than predicting none (1.04 against 0.54 J/m²). The dipole is unchecked. Where two metals' barriers were calculated to differ by 0.65 eV or more, the measured difference was typically a third of that, so a ranking of metals is the calculation's, and may not hold in real contacts. The 25 electron barriers that were calculated at 0.6 eV or less, with 1.5 eV or more for holes, were 0.5 eV too low on average. About a fifth of the library was added after this comparison: most of its magnets, ordered alloys and semimetals, every crystal of over 24 atoms, and those with Pr, Nd or a noble gas. Eleven electron barriers with those metals, seven of them Cr's, were then 0.77 eV off, or 0.43 without Cr on BN, which was 2.2 eV too low. Three more were stopped unfinished.", "properties": {"electron barrier": {"bar": "missed, with an error in a change of substrate of 0.63 eV, against a bar of 0.40 and 1.31 for predicting no change", "least_change_taken_as_resolved": "0.65 eV"}, "hole barrier": {"bar": "missed, with an error in a change of substrate of 0.80 eV, against a bar of 0.40 and 1.71 for predicting no change", "least_change_taken_as_resolved": "0.8 eV"}}, "failed": {"a barrier's change between two metals on one substrate": "an error of 0.44 eV, against a bar of 0.40 and 0.38 for predicting no change", "work of separation": "an error in a change of 1.04 J/m², against a bar of 0.45 and 0.54 for predicting no change"}}, "warnings": ["Nothing tests how far the two crystals would react in time, or whether this interface could be grown. Other faces, endings or oxygen contents can give very different values."], "caution": "Some of these results are doubtful; see the notes after them.", "substrate": {"formula": "Ag2SiS3", "space_group": "P2_1/c", "lattice_lengths_A": [6.587, 6.612, 13.043], "face": "(001)", "cells_in_the_ending": 1, "outer_planes_before_relaxing": "Ag, S₂ at 1.2 Å, Ag at 1.7 Å, Si₂S at 2.8 Å (the cut goes through a plane of Ag₂, and leaves it partly filled, with Ag)", "on_the_relaxed_bare_face": "each element's outermost atom lies at a depth of 0.0 Å for Ag, 0.1 Å for S and 2.0 Å for Si", "hse06_gap_eV": 2.51, "r2scan_rvv10_gap_without_spin_orbit_coupling_eV": 1.82, "spin_orbit_coupling_included": true, "bare_ionisation_energy_eV": 6.12, "bare_electron_affinity_eV": 3.62}, "film": {"formula": "NbN", "space_group": "P-6m2", "lattice_lengths_A": [2.948, 2.948, 2.873], "face": "(10-10)", "cells_in_the_ending": 1, "outer_planes_before_relaxing": "N, Nb at 0.9 Å, N at 2.6 Å", "on_the_relaxed_bare_face": "each element's outermost atom lies at a depth of 0.0 Å for N and 0.6 Å for Nb", "note": "The lattice lengths are the unstrained crystal's, and the bare levels the strained film's.", "bare_work_function_eV": 5.48}, "fit": "5 cells of NbN(10-10) on 1 of Ag₂SiS₃(001), with [1-21-6] along [100], in 43.6 Å² and 98 atoms; the film is strained by +2.6% and +0.2% in the plane and −0.7% along its normal", "values": {"electron_barrier_eV": 1.94, "hole_barrier_eV": 0.56, "work_of_separation_J_per_m2": 0.5, "shortest_distance_across_A": 2.29, "interface_dipole_eV": -0.08}, "standard_errors": {}, "definitions": {"electron_barrier_eV": "The substrate's conduction edge less the Fermi level.", "hole_barrier_eV": "The Fermi level less the substrate's valence edge.", "work_of_separation_J_per_m2": "The energy to part the interface into two relaxed slabs, with the film still strained.", "shortest_distance_across_A": "The shortest distance between an atom of the substrate and one of the film.", "interface_dipole_eV": "How far joining raises the film's levels against the substrate's, from where a common vacuum level puts them."}, "search": ["the learned potential PET-MAD, with D3's dispersion, relaxed 32 placings of 2 pairs of endings, and has a work of separation of 0.54 J/m² for this one", "Ag₂SiS₃ ends, before relaxing and in one cell of its face, in Ag, S₂ at 1.2 Å, Ag at 1.7 Å, Si₂S at 2.8 Å (the cut goes through a plane of Ag₂, and leaves it partly filled, with Ag)", "NbN ends, before relaxing and in one cell of its face, in N, Nb at 0.9 Å, N at 2.6 Å"], "other_endings": ["in the same DFT with Ag₂SiS₃ ending in Ag, S₂ at 1.1 Å, Ag at 1.6 Å, Si₂S at 2.8 Å (the cut goes through a plane of Ag₂, and leaves it partly filled, with Ag), which ranks 0.02 J/m² behind: electron barrier 1.96 eV, hole barrier 0.55 eV, dipole −0.11 eV and work of separation 0.48 J/m², with a bare ionisation energy of 6.14 eV for Ag₂SiS₃ and N–Ag nearest across (its joined cell's furthest atom, of Ag, moved 0.43 Å)"], "bonding": "shortest distance across 2.29 Å (N–Ag, the film's atom first); contacts within 1.17 times their covalent radii and 0.7 Å of both atoms' shortest: N–Ag 2.3 per nm² at 2.29 Å", "structure": {"cell_A": [[6.587, 0.0, 0.0], [0.0, 6.612, 0.0], [0.0, 0.0, 48.0]], "symbols": "Ag S S Ag S Si Si S Ag S S Ag Ag S S Ag S Si Si S Ag S S Ag Ag S S Ag S Si Si S Ag S S Ag Ag S S Ag S Si Si S Ag S S Ag Nb N Nb N Nb N Nb N Nb N Nb N Nb N Nb N Nb N Nb N Nb N Nb N Nb N Nb N Nb N Nb N Nb N Nb N Nb N Nb N Nb N Nb N Nb N Nb N Nb N", "substrate_atoms": 48, "positions_from_the_learned_potential_A": [[1.05, 6.54, 6.67], [6.02, 1.67, 6.75], [2.57, 4.67, 6.89], [0.33, 3.82, 7.68], [3.08, 1.17, 8.46], [5.25, 1.03, 8.59], [3.2, 5.61, 8.66], [5.35, 5.49, 8.9], [1.73, 2.57, 10.05], [5.89, 2.0, 10.34], [2.25, 4.99, 10.43], [4.2, 3.53, 11.53], [0.81, 0.22, 11.56], [2.74, 1.68, 12.66], [5.68, 5.32, 12.71], [3.27, 5.88, 13.19], [6.18, 2.18, 14.15], [1.76, 2.28, 14.41], [6.29, 4.33, 14.45], [1.87, 4.44, 14.71], [4.78, 0.73, 15.67], [2.37, 1.29, 16.15], [5.31, 4.94, 16.2], [0.66, 6.39, 17.3], [3.86, 3.08, 17.33], [5.79, 1.63, 18.42], [2.14, 4.6, 18.48], [6.32, 4.04, 18.96], [2.65, 1.13, 19.92], [4.81, 1.03, 20.18], [2.76, 5.59, 20.21], [4.92, 5.48, 20.47], [1.24, 2.57, 21.43], [5.42, 2.01, 21.91], [1.77, 4.98, 21.96], [3.71, 3.53, 23.06], [0.32, 0.22, 23.09], [2.25, 1.67, 24.16], [5.22, 5.3, 24.27], [2.84, 5.9, 24.7], [5.72, 2.19, 25.74], [1.29, 2.28, 25.92], [5.86, 4.34, 26.03], [1.44, 4.44, 26.2], [4.22, 0.63, 27.15], [1.89, 1.33, 27.68], [5.03, 4.99, 27.82], [3.25, 3.29, 28.37], [1.68, 3.3, 41.33], [6.29, 2.64, 40.53], [1.02, 1.98, 38.84], [5.63, 1.32, 37.98], [1.68, 3.3, 36.29], [6.29, 2.64, 35.45], [1.03, 1.98, 33.75], [5.64, 1.32, 32.91], [0.37, 0.66, 31.15], [6.3, 2.64, 30.55], [3.0, 5.95, 41.33], [1.02, 5.28, 40.53], [2.34, 4.62, 38.84], [0.36, 3.96, 37.98], [3.0, 5.95, 36.29], [1.02, 5.29, 35.45], [2.34, 4.62, 33.75], [0.36, 3.96, 32.91], [1.65, 3.3, 31.17], [1.03, 5.29, 30.55], [4.32, 1.98, 41.33], [2.34, 1.32, 40.53], [3.66, 0.66, 38.84], [1.68, 6.61, 37.98], [4.32, 1.98, 36.29], [2.34, 1.32, 35.45], [3.66, 0.65, 33.75], [1.68, 6.6, 32.92], [2.99, 5.96, 31.18], [2.35, 1.31, 30.59], [5.63, 4.62, 41.33], [3.66, 3.96, 40.53], [4.97, 3.3, 38.84], [3.0, 2.64, 37.98], [5.63, 4.62, 36.29], [3.66, 3.96, 35.45], [4.98, 3.3, 33.74], [3.0, 2.64, 32.93], [4.33, 1.97, 31.18], [3.64, 3.95, 30.56], [0.36, 0.66, 41.33], [4.97, 6.61, 40.53], [6.29, 5.94, 38.84], [4.31, 5.28, 37.98], [0.36, 0.66, 36.29], [4.98, 6.61, 35.45], [6.29, 5.94, 33.74], [4.32, 5.29, 32.9], [5.66, 4.64, 31.12], [4.97, 0.01, 30.55]], "relaxed_positions_A": [[1.05, 6.54, 6.67], [6.02, 1.67, 6.75], [2.57, 4.67, 6.89], [0.33, 3.82, 7.68], [3.08, 1.17, 8.46], [5.25, 1.03, 8.59], [3.2, 5.61, 8.66], [5.35, 5.49, 8.9], [1.73, 2.57, 10.05], [5.89, 2.0, 10.34], [2.25, 4.99, 10.43], [4.2, 3.53, 11.53], [0.81, 0.22, 11.56], [2.74, 1.68, 12.66], [5.68, 5.32, 12.71], [3.27, 5.88, 13.19], [6.18, 2.18, 14.15], [1.76, 2.28, 14.41], [6.29, 4.33, 14.45], [1.87, 4.44, 14.71], [4.78, 0.73, 15.67], [2.37, 1.29, 16.15], [5.31, 4.94, 16.2], [0.66, 6.39, 17.3], [3.86, 3.08, 17.33], [5.79, 1.63, 18.42], [2.14, 4.6, 18.48], [6.32, 4.04, 18.96], [2.65, 1.13, 19.92], [4.81, 1.03, 20.18], [2.76, 5.59, 20.21], [4.92, 5.48, 20.47], [1.24, 2.57, 21.43], [5.42, 2.01, 21.91], [1.77, 4.98, 21.96], [3.71, 3.53, 23.06], [0.32, 0.22, 23.09], [2.26, 1.67, 24.13], [5.23, 5.3, 24.26], [2.84, 5.9, 24.68], [5.74, 2.2, 25.72], [1.32, 2.29, 25.9], [5.87, 4.35, 26.02], [1.46, 4.45, 26.2], [4.26, 0.67, 27.17], [1.91, 1.33, 27.65], [5.05, 5.0, 27.82], [3.25, 3.3, 28.39], [1.65, 3.28, 41.33], [6.27, 2.62, 40.53], [1.0, 1.96, 38.84], [5.61, 1.3, 37.99], [1.66, 3.28, 36.3], [6.27, 2.62, 35.45], [1.0, 1.96, 33.76], [5.61, 1.3, 32.93], [0.34, 0.64, 31.15], [6.28, 2.62, 30.59], [2.97, 5.92, 41.33], [1.0, 5.26, 40.53], [2.31, 4.6, 38.84], [0.34, 3.94, 37.99], [2.97, 5.92, 36.3], [1.0, 5.26, 35.45], [2.32, 4.6, 33.75], [0.34, 3.94, 32.92], [1.65, 3.28, 31.17], [1.0, 5.27, 30.6], [4.29, 1.96, 41.33], [2.31, 1.29, 40.53], [3.63, 0.63, 38.84], [1.65, 6.59, 37.99], [4.29, 1.96, 36.3], [2.32, 1.3, 35.45], [3.63, 0.64, 33.76], [1.65, 6.58, 32.94], [2.97, 5.94, 31.17], [2.33, 1.28, 30.65], [5.61, 4.6, 41.33], [3.63, 3.94, 40.53], [4.95, 3.28, 38.84], [2.97, 2.62, 37.99], [5.61, 4.6, 36.3], [3.63, 3.94, 35.45], [4.95, 3.28, 33.75], [2.98, 2.62, 32.93], [4.3, 1.95, 31.18], [3.61, 3.93, 30.57], [0.34, 0.64, 41.33], [4.95, 6.58, 40.53], [6.27, 5.92, 38.84], [4.29, 5.26, 37.99], [0.34, 0.64, 36.3], [4.95, 6.59, 35.45], [6.27, 5.92, 33.75], [4.29, 5.26, 32.91], [5.63, 4.61, 31.11], [4.94, -0.0, 30.59]], "largest_force_eV_per_A": 0.035}, "notes_on_the_results": {"known_limit": "Against measurements of liquid metals on crystals with a gap, this method's works of separation did worse than predicting no change. They are those of ideal, clean faces, and can be many times the measured ones, above all on diamond, SiC and nitrides. ", "warnings": ["Ag₂SiS₃'s bare levels, and so the dipole, are those of its partly filled plane, and may be far from a real surface's. So may the line-up, where the crystals hardly bond."]}, "run_times": ["structure search with the learned potential PET-MAD and D3 (98 atoms): 185 s on 16 vCPUs (AMD EPYC).", "r²SCAN+rVV10 potentials and edges of a bulk crystal in our DFT code (24 atoms): 13 s on 16 vCPUs (AMD EPYC).", "HSE06 band edges of a bulk crystal in our DFT code (24 atoms): 30 s on 60 vCPUs (AMD EPYC).", "r²SCAN+rVV10 relaxation of a slab in our DFT code, 5 runs (48 to 98 atoms): 78 to 395 s each on 16 vCPUs (AMD EPYC).", "r²SCAN+rVV10 single point of a slab in our DFT code, 5 runs (48 to 98 atoms): 44 to 297 s each on 16 vCPUs (AMD EPYC)."]}